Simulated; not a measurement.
{"material": "I4₁/amd ScVO₄(110) on Fm-3m PbS(100)", "family": "junctions of semiconductors and insulators", "design": {"substrate": "PbS", "film": "ScVO4", "fit": 1}, "method": "One abrupt interface between two stoichiometric slabs in vacuum, at 0 K, with the film strained to the substrate. Indices are on the axes of each space group's standard setting. Each crystal was relaxed beforehand in r²SCAN+rVV10 in VASP. The learned potential PET-MAD ranked its faces and endings, and with D3 chose the arrangement, and but for magnetic metals and some other magnets set the film's thinning and inner displacements and each slab's far face, which DFT holds as they are. r²SCAN+rVV10 in our DFT code (PAW, 480 eV, dipole correction) relaxed up to 6 Å on each side of the interface, and the same atoms of each slab alone, for up to three pairs of endings. The values are those of the pair with the highest work of separation less the cost of its two cuts, which is the potential's less what the bare slabs gain in DFT. Band edges are those of the unstrained bulk crystals in HSE06, plus any spin–orbit shift, lined up by the atoms' potentials in each slab's middle, and followed to the interface along any field there. The spin–orbit shifts of PbS are HSE06's own, on that build. They're how far the whole zone's edges move, against the mean potential, when the coupling is turned on.", "check_against_measurements": {"summary": "The valence offsets were compared with published measurements on 103 pairs, whatever face was measured, and the conduction offsets on 40, many of them derived from measured gaps. They were 0.91 and 0.93 eV off (root mean square). Half of the valence offsets were within 0.38 eV, but 19 missed by over 1 eV, and the worst by 3.9 eV. Sorted afterwards, those with a face that is said to be made neutral by a partly filled plane, or with a warning of a field, did no better than predicting no change, and those with a gap of over 6 eV were about 1.2 eV off. The work and the dipole are unchecked. About a fifth of the library was added after this comparison: most of its magnets, ordered alloys and semimetals, every crystal of over 24 atoms, and those with Pr, Nd or a noble gas.", "properties": {"valence offset": {"bar": "missed, with a mean error in a change of 0.92 eV, against a bar of 0.35 and 1.76 for predicting no change", "least_change_taken_as_resolved": "0.95 eV"}, "conduction offset": {"bar": "missed, with a mean error in a change of 0.70 eV, against a bar of 0.35 and 1.42 for predicting no change", "least_change_taken_as_resolved": "0.95 eV"}}}, "known_limit": "Our DFT code often warns that a k-mesh, which is shifted off Γ, lacks the crystal's symmetry. For 107 bulk crystals with that warning, the HSE06 gaps were within 0.1 eV of VASP's. Its effect on the slabs is untested.", "warnings": ["Nothing tests how far the two crystals would react in time, or whether this interface could be grown. Other faces, endings or oxygen contents can give very different values."], "caution": "Some of these results are doubtful; see the notes after them.", "substrate": {"formula": "PbS", "space_group": "Fm-3m", "lattice_lengths_A": [5.944, 5.944, 5.944], "face": "(100)", "cells_in_the_ending": 1, "outer_planes_before_relaxing": "PbS, PbS at 3.0 Å", "on_the_relaxed_bare_face": "each element's outermost atom lies at a depth of 0.0 Å for Pb and 0.0 Å for S", "hse06_gap_eV": 0.3, "r2scan_rvv10_gap_without_spin_orbit_coupling_eV": 0.59, "spin_orbit_coupling_included": true, "bare_ionisation_energy_eV": 4.4, "bare_electron_affinity_eV": 4.1}, "film": {"formula": "ScVO4", "space_group": "I4_1/amd", "lattice_lengths_A": [6.775, 6.775, 6.118], "face": "(110)", "cells_in_the_ending": 1, "outer_planes_before_relaxing": "O₂, ScV at 0.9 Å, O₂ at 1.9 Å, O₂ at 2.4 Å", "on_the_relaxed_bare_face": "each element's outermost atom lies at a depth of 0.0 Å for O, 0.8 Å for V and 1.1 Å for Sc", "note": "The lattice lengths are the unstrained crystal's, and the bare levels the strained film's.", "hse06_gap_eV": 4.14, "r2scan_rvv10_gap_without_spin_orbit_coupling_eV": 2.99, "spin_orbit_coupling_included": false, "bare_ionisation_energy_eV": 9.03, "bare_electron_affinity_eV": 4.89}, "fit": "3 cells of ScVO₄(110) on 5 of PbS(100), with [001] along [001], in 88.3 Å² and 224 atoms; the film is strained by +3.4% and −2.8% in the plane and −0.8% along its normal", "values": {"valence_offset_eV": -3.94, "conduction_offset_eV": -0.11, "work_of_separation_J_per_m2": 0.3, "shortest_distance_across_A": 2.79, "interface_dipole_eV": 0.68, "alignment": "between types I and II, as the two conduction edges are nearly level"}, "standard_errors": {"valence_offset_eV": 0.2, "conduction_offset_eV": 0.2, "interface_dipole_eV": 0.2}, "definitions": {"valence_offset_eV": "The film's valence edge less the substrate's.", "conduction_offset_eV": "The film's conduction edge less the substrate's.", "work_of_separation_J_per_m2": "The energy to part the interface into two relaxed slabs, with the film still strained.", "shortest_distance_across_A": "The shortest distance between an atom of the substrate and one of the film.", "interface_dipole_eV": "How far joining raises the film's levels against the substrate's, from where a common vacuum level puts them.", "standard_errors": "Rough allowances for tied endings, a field in a slab, charge in r²SCAN's bands or a semimetal's gap on the k-mesh. They aren't statistical, and leave out the method's own error."}, "search": ["the learned potential PET-MAD, with D3's dispersion, relaxed 32 placings, and has a work of separation of 0.45 J/m² for this one", "PbS ends, before relaxing and in one cell of its face, in PbS, PbS at 3.0 Å", "ScVO₄ ends, before relaxing and in one cell of its face, in O₂, ScV at 0.9 Å, O₂ at 1.9 Å, O₂ at 2.4 Å"], "other_endings": [], "bonding": "shortest distance across 2.79 Å (O–Pb, the film's atom first); contacts within 1.17 times their covalent radii and 0.7 Å of both atoms' shortest: none", "structure": {"cell_A": [[4.203, 4.203, 0.0], [-12.61, 8.407, 0.0], [0.0, 0.0, 56.0]], "symbols": "Pb S Pb S Pb S Pb S Pb S Pb S Pb S Pb S Pb S Pb S Pb S Pb S Pb S Pb S Pb S Pb S Pb S Pb S Pb S Pb S Pb S Pb S Pb S Pb S Pb S Pb S Pb S Pb S Pb S Pb S Pb S Pb S Pb S Pb S Pb S Pb S Pb S Pb S Pb S Pb S O O Sc V O O O O Sc V O O O O Sc V O O O O Sc V O O O O Sc V O O O O Sc V O O O O Sc V O O O O Sc V O O O O Sc V O O O O Sc V O O O O Sc V O O O O Sc V O O O O Sc V O O O O Sc V O O O O Sc V O O O O Sc V O O O O Sc V O O O O Sc V O O O O Sc V O O O O Sc V O O O O Sc V O O O O Sc V O O O O Sc V O O O O Sc V O O", "substrate_atoms": 80, "positions_from_the_learned_potential_A": [[-6.3, 10.51, 6.97], [-8.4, 8.41, 7.01], [-8.4, 8.4, 9.79], [-6.3, 10.51, 9.74], [-6.3, 10.51, 12.9], [-8.41, 8.41, 12.9], [-8.41, 8.41, 15.87], [-6.3, 10.51, 15.87], [-6.3, 10.51, 18.84], [-8.41, 8.41, 18.84], [-8.41, 8.41, 21.81], [-6.3, 10.51, 21.81], [-6.25, 10.53, 24.91], [-8.37, 8.45, 24.92], [-8.36, 8.51, 27.75], [-6.25, 10.56, 27.63], [-2.1, 6.31, 6.97], [-4.2, 4.21, 7.01], [-4.2, 4.2, 9.79], [-2.1, 6.3, 9.74], [-2.1, 6.3, 12.9], [-4.2, 4.2, 12.9], [-4.2, 4.2, 15.87], [-2.1, 6.3, 15.87], [-2.1, 6.3, 18.84], [-4.2, 4.2, 18.84], [-4.2, 4.2, 21.81], [-2.1, 6.3, 21.81], [-2.12, 6.29, 24.98], [-4.23, 4.18, 24.99], [-4.33, 4.05, 27.93], [-2.09, 6.29, 27.76], [-6.3, 6.31, 6.97], [-4.2, 8.41, 7.01], [-4.2, 8.4, 9.79], [-6.3, 6.3, 9.74], [-6.3, 6.3, 12.9], [-4.2, 8.41, 12.9], [-4.2, 8.41, 15.87], [-6.3, 6.3, 15.87], [-6.3, 6.3, 18.84], [-4.2, 8.41, 18.84], [-4.2, 8.41, 21.81], [-6.3, 6.3, 21.81], [-6.28, 6.3, 24.94], [-4.19, 8.41, 24.83], [-4.29, 8.37, 27.77], [-6.26, 6.39, 27.68], [-10.5, 10.51, 6.97], [0.01, 0.01, 7.01], [-8.4, 12.61, 9.79], [-10.5, 10.51, 9.74], [2.1, 2.1, 12.9], [0.0, 0.0, 12.9], [0.0, 0.0, 15.87], [2.1, 2.1, 15.87], [2.1, 2.1, 18.84], [0.0, 0.0, 18.84], [0.0, 0.0, 21.81], [-10.51, 10.51, 21.81], [2.12, 2.15, 24.89], [0.04, 0.04, 24.91], [-12.57, 8.4, 27.7], [2.17, 2.21, 27.6], [-2.1, 2.1, 6.97], [0.01, 4.21, 7.01], [0.0, 4.2, 9.79], [-2.1, 2.1, 9.74], [-2.1, 2.1, 12.9], [0.0, 4.2, 12.9], [0.0, 4.2, 15.87], [-2.1, 2.1, 15.87], [-2.1, 2.1, 18.84], [0.0, 4.2, 18.84], [0.0, 4.2, 21.81], [-2.1, 2.1, 21.81], [-2.13, 2.12, 24.91], [-0.01, 4.2, 24.85], [-0.1, 4.08, 27.79], [-2.07, 2.1, 27.62], [-4.21, 5.27, 49.03], [0.01, 0.58, 49.03], [-4.9, 3.62, 47.9], [2.8, 4.32, 48.2], [-2.76, 4.29, 47.22], [-1.45, 1.55, 47.21], [0.1, 6.46, 46.58], [-0.1, 3.58, 46.58], [-2.1, 2.92, 45.74], [-5.6, 6.42, 45.67], [1.4, 5.11, 44.75], [-1.41, 4.94, 44.75], [-0.72, 2.12, 44.24], [-3.49, 3.72, 44.24], [-2.8, 5.72, 43.31], [-4.9, 3.62, 43.31], [0.58, 0.81, 42.37], [-4.79, 5.03, 42.37], [-1.99, 4.33, 41.88], [-2.22, 1.51, 41.88], [-5.61, 6.42, 40.94], [-2.1, 2.92, 40.94], [-0.7, 3.04, 39.99], [-3.51, 2.8, 39.99], [-4.21, 5.6, 39.5], [0.0, 0.23, 39.5], [0.7, 2.22, 38.56], [-2.8, 5.72, 38.56], [-2.92, 4.31, 37.62], [-1.28, 1.52, 37.62], [0.11, 6.43, 37.12], [-0.12, 3.61, 37.12], [-2.1, 2.92, 36.18], [-5.61, 6.42, 36.18], [1.41, 5.12, 35.22], [-1.42, 4.92, 35.24], [-0.72, 2.14, 34.7], [-3.51, 3.72, 34.74], [2.79, 4.31, 33.79], [-4.9, 3.63, 33.81], [0.57, 0.75, 32.9], [-4.8, 5.07, 32.9], [-2.15, 4.32, 32.31], [-2.05, 1.5, 32.14], [0.04, 5.09, 31.62], [-2.09, 2.99, 31.25], [-0.68, 3.55, 30.38], [-3.56, 2.64, 30.46], [1.39, 3.87, 49.03], [-6.99, 7.58, 49.03], [0.71, 2.22, 47.9], [-8.4, 7.13, 48.2], [2.84, 2.89, 47.22], [-8.45, 8.56, 47.21], [-11.11, 9.27, 46.58], [-7.1, 10.59, 46.58], [-9.11, 9.93, 45.74], [0.0, 5.02, 45.67], [-9.81, 7.91, 44.75], [-8.41, 11.94, 44.75], [-7.72, 9.13, 44.24], [2.12, 2.31, 44.24], [2.8, 4.32, 43.31], [0.7, 2.22, 43.31], [-6.42, 7.81, 42.37], [0.82, 3.63, 42.37], [-8.99, 11.33, 41.88], [-9.22, 8.51, 41.88], [-0.0, 5.02, 40.94], [-9.11, 9.92, 40.94], [-7.7, 10.04, 39.99], [-10.51, 9.81, 39.99], [1.4, 4.2, 39.5], [-7.0, 7.24, 39.5], [-6.31, 9.22, 38.56], [2.8, 4.32, 38.56], [2.68, 2.91, 37.62], [-8.29, 8.53, 37.62], [-11.09, 9.23, 37.12], [-7.12, 10.61, 37.12], [-9.11, 9.92, 36.18], [-0.0, 5.02, 36.18], [-9.79, 7.92, 35.24], [-8.43, 11.92, 35.23], [-7.67, 9.12, 34.74], [2.08, 2.31, 34.71], [-8.4, 7.11, 33.82], [0.68, 2.21, 33.78], [-6.36, 7.77, 32.88], [0.78, 3.67, 32.88], [-9.26, 11.33, 32.21], [-8.97, 8.55, 32.37], [-11.43, 7.67, 31.61], [-9.25, 9.81, 31.31], [-7.87, 10.23, 30.4], [-10.63, 9.19, 30.47], [-9.82, 6.67, 49.03], [-1.39, 6.18, 49.03], [-6.3, 9.23, 47.9], [-2.8, 5.73, 48.2], [-8.36, 5.69, 47.22], [-2.85, 7.15, 47.21], [-5.51, 7.86, 46.58], [-5.7, 4.98, 46.58], [-3.5, 8.53, 45.74], [-11.21, 7.82, 45.67], [-4.2, 6.51, 44.75], [-7.01, 6.34, 44.75], [-2.12, 7.73, 44.24], [-4.89, 9.32, 44.24], [-8.41, 7.12, 43.31], [-6.31, 9.22, 43.31], [-0.82, 6.41, 42.37], [-6.19, 10.63, 42.37], [-7.59, 5.73, 41.88], [-3.62, 7.11, 41.88], [-11.21, 7.82, 40.94], [-3.5, 8.52, 40.94], [-6.3, 4.44, 39.99], [-4.91, 8.4, 39.99], [-9.81, 7.0, 39.5], [-1.4, 5.84, 39.5], [-4.9, 3.62, 38.56], [-8.41, 7.12, 38.56], [-8.52, 5.71, 37.62], [-2.68, 7.13, 37.62], [-5.49, 7.83, 37.12], [-5.72, 5.01, 37.12], [-3.5, 8.52, 36.18], [-11.21, 7.82, 36.18], [-4.18, 6.53, 35.24], [-7.02, 6.32, 35.23], [-2.11, 7.74, 34.73], [-4.89, 9.32, 34.69], [-2.8, 5.73, 33.84], [-6.3, 9.22, 33.78], [-0.81, 6.38, 32.91], [-6.2, 10.66, 32.85], [-7.71, 5.75, 32.22], [-3.45, 7.09, 32.28], [-5.57, 6.42, 31.59], [-3.44, 8.51, 31.3], [-6.2, 4.69, 30.46], [-4.83, 8.07, 30.38]], "relaxed_positions_A": [[-6.3, 10.51, 6.97], [-8.4, 8.41, 7.01], [-8.4, 8.4, 9.79], [-6.3, 10.51, 9.74], [-6.3, 10.51, 12.9], [-8.41, 8.41, 12.9], [-8.41, 8.41, 15.87], [-6.3, 10.51, 15.87], [-6.3, 10.51, 18.84], [-8.41, 8.41, 18.84], [-8.41, 8.41, 21.81], [-6.3, 10.51, 21.81], [-6.24, 10.55, 24.87], [-8.34, 8.47, 24.92], [-8.36, 8.51, 27.72], [-6.21, 10.58, 27.64], [-2.1, 6.31, 6.97], [-4.2, 4.21, 7.01], [-4.2, 4.2, 9.79], [-2.1, 6.3, 9.74], [-2.1, 6.3, 12.9], [-4.2, 4.2, 12.9], [-4.2, 4.2, 15.87], [-2.1, 6.3, 15.87], [-2.1, 6.3, 18.84], [-4.2, 4.2, 18.84], [-4.2, 4.2, 21.81], [-2.1, 6.3, 21.81], [-2.12, 6.28, 24.94], [-4.22, 4.18, 24.99], [-4.32, 4.06, 27.87], [-2.09, 6.28, 27.76], [-6.3, 6.31, 6.97], [-4.2, 8.41, 7.01], [-4.2, 8.4, 9.79], [-6.3, 6.3, 9.74], [-6.3, 6.3, 12.9], [-4.2, 8.41, 12.9], [-4.2, 8.41, 15.87], [-6.3, 6.3, 15.87], [-6.3, 6.3, 18.84], [-4.2, 8.41, 18.84], [-4.2, 8.41, 21.81], [-6.3, 6.3, 21.81], [-6.28, 6.31, 24.9], [-4.18, 8.42, 24.84], [-4.27, 8.39, 27.7], [-6.24, 6.4, 27.7], [-10.5, 10.51, 6.97], [0.01, 0.01, 7.01], [-8.4, 12.61, 9.79], [-10.5, 10.51, 9.74], [2.1, 2.1, 12.9], [0.0, 0.0, 12.9], [0.0, 0.0, 15.87], [2.1, 2.1, 15.87], [2.1, 2.1, 18.84], [0.0, 0.0, 18.84], [0.0, 0.0, 21.81], [-10.51, 10.51, 21.81], [2.14, 2.15, 24.86], [0.07, 0.06, 24.92], [-12.56, 8.42, 27.7], [2.2, 2.21, 27.61], [-2.1, 2.1, 6.97], [0.01, 4.21, 7.01], [0.0, 4.2, 9.79], [-2.1, 2.1, 9.74], [-2.1, 2.1, 12.9], [0.0, 4.2, 12.9], [0.0, 4.2, 15.87], [-2.1, 2.1, 15.87], [-2.1, 2.1, 18.84], [0.0, 4.2, 18.84], [0.0, 4.2, 21.81], [-2.1, 2.1, 21.81], [-2.13, 2.11, 24.87], [-0.01, 4.21, 24.85], [-0.08, 4.1, 27.71], [-2.05, 2.11, 27.63], [-4.22, 5.27, 49.0], [0.0, 0.57, 49.0], [-4.91, 3.61, 47.87], [2.79, 4.32, 48.17], [-2.77, 4.28, 47.19], [-1.46, 1.54, 47.18], [0.08, 6.45, 46.55], [-0.11, 3.57, 46.55], [-2.12, 2.91, 45.71], [-5.62, 6.41, 45.64], [1.39, 5.1, 44.72], [-1.42, 4.93, 44.72], [-0.73, 2.11, 44.21], [-3.5, 3.71, 44.21], [-2.82, 5.71, 43.28], [-4.92, 3.61, 43.28], [0.57, 0.8, 42.34], [-4.8, 5.02, 42.34], [-2.0, 4.32, 41.85], [-2.23, 1.5, 41.84], [-5.62, 6.41, 40.91], [-2.12, 2.91, 40.91], [-0.71, 3.03, 39.96], [-3.52, 2.79, 39.96], [-4.22, 5.6, 39.47], [-0.01, 0.22, 39.47], [0.69, 2.21, 38.53], [-2.82, 5.71, 38.53], [-2.93, 4.3, 37.59], [-1.3, 1.52, 37.59], [0.1, 6.42, 37.09], [-0.13, 3.6, 37.09], [-2.12, 2.91, 36.15], [-5.62, 6.41, 36.15], [1.4, 5.12, 35.21], [-1.44, 4.91, 35.23], [-0.73, 2.13, 34.7], [-3.52, 3.7, 34.74], [2.77, 4.31, 33.75], [-4.92, 3.62, 33.81], [0.56, 0.74, 32.9], [-4.81, 5.07, 32.91], [-2.18, 4.3, 32.33], [-2.06, 1.48, 32.17], [0.04, 5.09, 31.58], [-2.09, 2.97, 31.26], [-0.68, 3.53, 30.41], [-3.57, 2.61, 30.49], [1.38, 3.86, 49.0], [-7.0, 7.58, 49.0], [0.69, 2.21, 47.87], [-8.42, 7.12, 48.17], [2.83, 2.88, 47.19], [-8.46, 8.55, 47.18], [-11.12, 9.26, 46.55], [-7.11, 10.58, 46.55], [-9.12, 9.92, 45.71], [-0.01, 5.01, 45.64], [-9.82, 7.9, 44.72], [-8.43, 11.93, 44.72], [-7.74, 9.12, 44.21], [2.11, 2.31, 44.21], [2.79, 4.31, 43.28], [0.69, 2.21, 43.28], [-6.44, 7.8, 42.34], [0.81, 3.62, 42.34], [-9.01, 11.33, 41.85], [-9.24, 8.5, 41.84], [-0.01, 5.01, 40.91], [-9.12, 9.92, 40.91], [-7.72, 10.04, 39.96], [-10.53, 9.8, 39.96], [1.38, 4.19, 39.47], [-7.01, 7.23, 39.47], [-6.32, 9.22, 38.53], [2.79, 4.31, 38.53], [2.67, 2.9, 37.59], [-8.3, 8.52, 37.59], [-11.11, 9.22, 37.09], [-7.13, 10.61, 37.09], [-9.12, 9.92, 36.15], [-0.01, 5.01, 36.15], [-9.8, 7.91, 35.22], [-8.44, 11.91, 35.22], [-7.69, 9.12, 34.74], [2.08, 2.29, 34.71], [-8.41, 7.09, 33.77], [0.68, 2.2, 33.78], [-6.38, 7.75, 32.89], [0.78, 3.67, 32.89], [-9.26, 11.33, 32.21], [-8.98, 8.55, 32.38], [-11.43, 7.67, 31.56], [-9.26, 9.82, 31.31], [-7.87, 10.22, 30.42], [-10.64, 9.21, 30.48], [-9.83, 6.67, 49.0], [-1.4, 6.18, 49.0], [-6.31, 9.22, 47.87], [-2.81, 5.72, 48.17], [-8.38, 5.68, 47.19], [-2.86, 7.15, 47.18], [-5.52, 7.86, 46.55], [-5.71, 4.97, 46.55], [-3.52, 8.52, 45.71], [-11.22, 7.82, 45.64], [-4.21, 6.5, 44.72], [-7.02, 6.33, 44.72], [-2.13, 7.72, 44.21], [-4.9, 9.31, 44.21], [-8.42, 7.11, 43.28], [-6.32, 9.21, 43.28], [-0.83, 6.4, 42.34], [-6.2, 10.62, 42.34], [-7.6, 5.72, 41.85], [-3.63, 7.1, 41.84], [-11.22, 7.81, 40.91], [-3.52, 8.52, 40.91], [-6.31, 4.43, 39.96], [-4.92, 8.4, 39.96], [-9.83, 7.0, 39.47], [-1.41, 5.83, 39.47], [-4.92, 3.61, 38.53], [-8.42, 7.11, 38.53], [-8.54, 5.7, 37.59], [-2.7, 7.12, 37.59], [-5.5, 7.82, 37.09], [-5.73, 5.0, 37.09], [-3.52, 8.51, 36.15], [-11.22, 7.81, 36.15], [-4.19, 6.52, 35.23], [-7.04, 6.31, 35.22], [-2.12, 7.74, 34.73], [-4.9, 9.3, 34.69], [-2.82, 5.71, 33.79], [-6.32, 9.21, 33.78], [-0.83, 6.36, 32.92], [-6.21, 10.66, 32.85], [-7.74, 5.75, 32.22], [-3.46, 7.09, 32.31], [-5.59, 6.41, 31.54], [-3.46, 8.49, 31.31], [-6.22, 4.67, 30.49], [-4.85, 8.04, 30.41]], "largest_force_eV_per_A": 0.02}, "notes_on_the_results": {"warnings": ["Spin–orbit coupling may close or invert PbS's gap, so its edges may be out by a few tenths of an eV.", "In r²SCAN's narrower gaps the two crystals' bands overlap, so charge that passes between them may make the offsets too small.", "The comparison with measurements had no search of the whole zone, and took every spin–orbit shift from r²SCAN, so it doesn't test how the edges of PbS are found here."]}, "run_times": ["structure search with the learned potential PET-MAD and D3 (224 atoms): 683 s on 16 vCPUs (AMD EPYC).", "r²SCAN+rVV10 potentials and edges of a bulk crystal in our DFT code, 2 runs (2 to 12 atoms): 5 to 7 s each on 16 vCPUs (AMD EPYC).", "HSE06 band edges of a bulk crystal in our DFT code, 2 runs (2 to 12 atoms): 8 to 10 s each on 16 vCPUs (AMD EPYC).", "r²SCAN+rVV10 relaxation of a slab in our DFT code, 3 runs (80 to 224 atoms): 32 to 1,840 s each on 16 vCPUs (AMD EPYC, Intel Xeon).", "r²SCAN+rVV10 single point of a slab in our DFT code, 3 runs (80 to 224 atoms): 23 to 433 s each on 16 vCPUs (AMD EPYC, Intel Xeon).", "HSE06 band edges of PbS, at listed points and over the zone, in our DFT code (2 atoms): 9 s on 16 vCPUs (AMD EPYC).", "HSE06 band edges of PbS over the zone, without and with spin–orbit coupling, each started from r²SCAN, in our DFT code (2 atoms): 54 s on 16 vCPUs (Intel Xeon).", "HSE06 band edges of ScVO₄, at listed points and over the zone, in our DFT code (12 atoms): 17 s on 16 vCPUs (AMD EPYC)."]}